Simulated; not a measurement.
{"property": "energy of a planar fault in a random alloy", "host": "Cu", "host_structure": "fcc", "alloy": "Cu(1−x)Au(x) at x = 0.75", "fault": "midpoint of the slip by 1/6[1 1 -2] on (1 1 1)", "series": ["The midpoint of the slip by 1/6[1 1 -2] on (1 1 1) in fcc Cu(1−x)Au(x)"], "definition": "The energy is the excess over the same cell before it slips, for each unit of area. The midpoint lies at or near the top of the slip's barrier. It's the mean over six planes, each slipped in turn, with no atoms changing places, and so with no segregation. The alloy is taken as random, in the host's structure, and needn't be stable so.", "method": "r²SCAN, with plane waves and PAW, in a leaning periodic cell of 72 atoms with no vacuum, and one fault in its 14 Å. The cell is a special quasirandom one of our own making, with as many guests in each plane, annealed so that their pairs, and the changes in those on slipping, are near a random alloy's. Its volume and atoms were relaxed. After each slip the atoms and the cell's height relaxed again, with each atomic plane's centre held sideways. The plane waves faded out smoothly about a cutoff of 450 eV, with Gaussian smearing of 0.2 eV, and energies are taken to zero width. It was relaxed on 3×3×2 k-points, and its energy is on 6×6×4. The DFT code's search for lower electronic states ran on each final structure, on the coarser mesh, and included magnetic ones. PBEsol and RPBE repeated every slip as single points on r²SCAN's structures, at 360 and 360 eV. The structures were scaled by 0.997 for PBEsol and 1.027 for RPBE, which brings the pure host to that functional's own volume. There is no spin–orbit coupling, and no vibration or temperature. r²SCAN took 3 such cells, from different seeds, and the energy is their mean. The other methods took the first alone, and add r²SCAN's change from that to the mean. The details below are the first's.", "known_errors": "The energy of slip hasn't been checked against measurements. Denser k-meshes moved three metallic alloys' energies by about 2 mJ/m² or less, which is up to a third of a small one. Six pure metals in this short cell were within 3 mJ/m² of their own records, which is 16% for Ag. Dilute cells from different seeds can be alike, and then understate the error. ", "fault_energy_mJ_per_m2": {"r2SCAN": 86.8, "PBEsol": 113, "RPBE": 85.4}, "agreement": "The methods agree on the sign. They span 27.6, or 29% of their mean size.", "by_cell_r2SCAN_mJ_per_m2": [83.9, 91.9, 84.5], "by_slip_mJ_per_m2": {"r2SCAN": [104, 73.7, 82.4, 98.5, 71.3, 73.4], "PBEsol": [126, 99.7, 113, 128, 93.7, 101], "RPBE": [95.9, 74.4, 84.0, 92.8, 71.6, 76.1]}, "standard_deviation_of_single_slips_r2SCAN_mJ_per_m2": 14.0, "at_the_fault_r2SCAN": {"on_the_coarser_mesh_mJ_per_m2": 82.8, "expansion_along_the_normal_ang": 0.07, "bonds_across_a_plane": {"Au–Au": {"count": 18.0, "mean_ang": 2.913}, "Au–Cu": {"count": 10.8, "mean_ang": 2.808}, "Cu–Cu": {"count": 1.7, "mean_ang": 2.787}}}, "before_the_slip_r2SCAN": {"a_ang": 4.016, "a_over_the_host's": 1.123, "bonds_in_the_cell": {"Au–Au": {"count": 242.0, "mean_ang": 2.883}, "Au–Cu": {"count": 164.0, "mean_ang": 2.785}, "Cu–Cu": {"count": 26.0, "mean_ang": 2.82}}, "mean_bader_charges_e": {"Au": -0.12, "Cu": 0.37}, "cell_ang": [[8.518, -4.918, 0.0], [0.0, 9.836, 0.0], [0.0, 0.0, 13.91]], "atoms_ang": ["Au 1.395 0.781 1.070", "Cu 2.850 3.298 1.149", "Au 4.185 0.747 1.138", "Au 5.604 3.290 1.140", "Au 7.145 0.850 1.196", "Au 0.016 8.251 1.055", "Au 1.491 5.864 1.219", "Cu 2.823 -1.622 1.145", "Au 4.269 5.800 1.245", "Au 5.747 -1.720 1.221", "Cu 7.107 -4.113 1.154", "Au 0.125 3.297 1.159", "Au 2.770 1.668 3.411", "Au 4.192 4.185 3.484", "Au 5.656 1.609 3.508", "Au 7.088 4.113 3.409", "Cu 0.001 6.573 3.492", "Au 1.455 -0.987 3.397", "Cu 2.894 6.539 3.495", "Au 4.280 -1.030 3.508", "Cu 5.674 -3.301 3.479", "Au 7.103 -0.766 3.542", "Au -0.110 1.643 3.446", "Au 1.432 4.260 3.532", "Au 0.035 -0.004 5.786", "Au 1.409 2.516 5.834", "Au 2.940 -0.062 5.752", "Au 4.220 2.498 5.811", "Cu 5.685 0.017 5.812", "Au 7.096 2.413 5.771", "Au -0.009 4.973 5.890", "Au 1.589 7.223 5.713", "Cu 2.847 4.900 5.814", "Cu 4.253 -2.484 5.762", "Au 5.614 5.021 5.718", "Au 6.905 -2.334 5.833", "Au 1.515 0.802 8.184", "Au 2.825 3.330 8.311", "Au 4.422 0.725 8.048", "Au 5.682 3.307 8.116", "Cu 7.088 0.820 8.070", "Au 0.044 8.100 8.073", "Cu 1.456 5.728 8.069", "Au 2.892 -1.688 8.095", "Au 4.201 5.757 8.003", "Cu 5.673 -1.629 8.098", "Au 7.104 -4.006 8.095", "Au 0.002 3.438 8.189", "Cu 2.845 1.660 10.457", "Cu 4.222 4.071 10.476", "Au 5.615 1.699 10.388", "Au 7.095 4.146 10.426", "Au 0.026 6.429 10.288", "Au 1.405 -0.832 10.665", "Au 2.778 6.403 10.393", "Au 4.155 -0.760 10.471", "Au 5.584 -3.280 10.411", "Au 7.005 -0.822 10.368", "Au 0.072 1.678 10.440", "Cu 1.465 4.042 10.481", "Cu 0.003 0.012 12.769", "Au 1.487 2.377 12.693", "Cu 2.774 -0.027 12.803", "Au 4.225 2.430 12.701", "Au 5.664 -0.017 12.770", "Au 7.210 2.490 12.683", "Au 0.061 4.932 12.685", "Cu 1.419 7.401 12.805", "Au 2.843 4.896 12.753", "Au 4.068 -2.373 12.827", "Au 5.709 4.934 12.773", "Au 7.139 -2.536 12.806"]}, "run_times": ["r²SCAN relaxation of the perfect crystal, in the DFT code (1 atoms): 12 s on 8 vCPUs (AMD EPYC).", "r²SCAN relaxation and single point of the perfect alloy, in the DFT code, 3 runs (72 atoms): 663 to 753 s each on 16 vCPUs (AMD EPYC).", "r²SCAN relaxation and single point of the alloy, slipped on one plane, in the DFT code, 18 runs (72 atoms): 573 to 846 s each on 16 vCPUs (AMD EPYC).", "PBEsol search for the perfect crystal's volume, in the DFT code (1 atoms): 4 s on 8 vCPUs (AMD EPYC).", "PBEsol single points on r²SCAN's structures, in the DFT code, 7 runs (72 atoms): 194 to 216 s each on 16 vCPUs (AMD EPYC).", "RPBE search for the perfect crystal's volume, in the DFT code (1 atoms): 6 s on 8 vCPUs (AMD EPYC).", "RPBE single points on r²SCAN's structures, in the DFT code, 7 runs (72 atoms): 208 to 251 s each on 16 vCPUs (AMD EPYC)."]}